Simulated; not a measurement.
{"material": "Pnma Ca₂SiO₄(100) on I-42d CuGaTe₂(110)", "family": "junctions of semiconductors and insulators", "design": {"substrate": "CuGaTe2", "film": "Ca2SiO4", "fit": 1}, "method": "One abrupt interface between two stoichiometric slabs in vacuum, at 0 K, with the film strained to the substrate. Indices are on the axes of each space group's standard setting. Each crystal was relaxed beforehand in r²SCAN+rVV10 in VASP. The learned potential PET-MAD ranked its faces and endings, and with D3 chose the arrangement, and but for magnetic metals and some other magnets set the film's thinning and inner displacements and each slab's far face, which DFT holds as they are. r²SCAN+rVV10 in our DFT code (PAW, 480 eV, dipole correction) relaxed up to 6 Å on each side of the interface, and the same atoms of each slab alone, for up to three pairs of endings. The values are those of the pair with the highest work of separation less the cost of its two cuts, which is the potential's less what the bare slabs gain in DFT. Band edges are those of the unstrained bulk crystals in HSE06, plus any spin–orbit shift from r²SCAN in VASP, lined up by the atoms' potentials in each slab's middle, and followed to the interface along any field there.", "check_against_measurements": {"summary": "The valence offsets were compared with published measurements on 103 pairs, whatever face was measured, and the conduction offsets on 40, many of them derived from measured gaps. They were 0.91 and 0.93 eV off (root mean square). Half of the valence offsets were within 0.38 eV, but 19 missed by over 1 eV, and the worst by 3.9 eV. Sorted afterwards, those with a face that is said to be made neutral by a partly filled plane, or with a warning of a field, did no better than predicting no change, and those with a gap of over 6 eV were about 1.2 eV off. The work and the dipole are unchecked. About a fifth of the library was added after this comparison: most of its magnets, ordered alloys and semimetals, every crystal of over 24 atoms, and those with Pr, Nd or a noble gas.", "properties": {"valence offset": {"bar": "missed, with a mean error in a change of 0.92 eV, against a bar of 0.35 and 1.76 for predicting no change", "least_change_taken_as_resolved": "0.95 eV"}, "conduction offset": {"bar": "missed, with a mean error in a change of 0.70 eV, against a bar of 0.35 and 1.42 for predicting no change", "least_change_taken_as_resolved": "0.95 eV"}}}, "known_limit": "Our DFT code often warns that a k-mesh, which is shifted off Γ, lacks the crystal's symmetry. For 107 bulk crystals with that warning, the HSE06 gaps were within 0.1 eV of VASP's. Its effect on the slabs is untested.", "warnings": ["Only those faces of Ca₂SiO₄ that have small cells were tried, so it may have one of lower energy.", "Nothing tests how far the two crystals would react in time, or whether this interface could be grown. Other faces, endings or oxygen contents can give very different values."], "substrate": {"formula": "CuGaTe2", "space_group": "I-42d", "lattice_lengths_A": [6.003, 6.003, 11.971], "face": "(110)", "cells_in_the_ending": 1, "outer_planes_before_relaxing": "CuGaTe₂, CuGaTe₂ at 2.2 Å", "on_the_relaxed_bare_face": "each element's outermost atom lies at a depth of 0.0 Å for Te, 0.9 Å for Ga and 0.9 Å for Cu", "hse06_gap_eV": 1.2, "r2scan_rvv10_gap_without_spin_orbit_coupling_eV": 0.78, "spin_orbit_coupling_included": true, "bare_ionisation_energy_eV": 4.98, "bare_electron_affinity_eV": 3.78}, "film": {"formula": "Ca2SiO4", "space_group": "Pnma", "lattice_lengths_A": [11.174, 6.745, 5.072], "face": "(100)", "cells_in_the_ending": 1, "outer_planes_before_relaxing": "Ca, O₂ at 0.6 Å, SiO at 1.4 Å, O at 2.0 Å", "on_the_relaxed_bare_face": "each element's outermost atom lies at a depth of 0.0 Å for Ca, 0.3 Å for O and 1.0 Å for Si", "note": "The lattice lengths are the unstrained crystal's, and the bare levels the strained film's.", "hse06_gap_eV": 5.93, "r2scan_rvv10_gap_without_spin_orbit_coupling_eV": 4.7, "spin_orbit_coupling_included": false, "bare_ionisation_energy_eV": 5.63, "bare_electron_affinity_eV": -0.3}, "fit": "3 cells of Ca₂SiO₄(100) on 2 of CuGaTe₂(110), with [01-1] along [1-10], in 101.6 Å² and 256 atoms; the film is strained by +2.7% and −3.6% in the plane and +0.6% along its normal", "values": {"valence_offset_eV": -2.41, "conduction_offset_eV": 2.32, "work_of_separation_J_per_m2": 0.47, "shortest_distance_across_A": 1.93, "interface_dipole_eV": -1.76, "alignment": "straddling (type I), with the lower conduction edge in CuGaTe₂ and the higher valence edge in CuGaTe₂"}, "standard_errors": {}, "definitions": {"valence_offset_eV": "The film's valence edge less the substrate's.", "conduction_offset_eV": "The film's conduction edge less the substrate's.", "work_of_separation_J_per_m2": "The energy to part the interface into two relaxed slabs, with the film still strained.", "shortest_distance_across_A": "The shortest distance between an atom of the substrate and one of the film.", "interface_dipole_eV": "How far joining raises the film's levels against the substrate's, from where a common vacuum level puts them."}, "search": ["the learned potential PET-MAD, with D3's dispersion, relaxed 32 placings, and has a work of separation of 0.53 J/m² for this one", "CuGaTe₂ ends, before relaxing and in one cell of its face, in CuGaTe₂, CuGaTe₂ at 2.2 Å", "Ca₂SiO₄ ends, before relaxing and in one cell of its face, in Ca, O₂ at 0.6 Å, SiO at 1.4 Å, O at 2.0 Å"], "other_endings": [], "bonding": "shortest distance across 1.93 Å (O–Ga, the film's atom first); contacts within 1.17 times their covalent radii and 0.7 Å of both atoms' shortest: O–Ga 1.0 per nm² at 1.93 Å, Ca–Te 3.0 per nm² at 2.93–3.27 Å, Ca–Cu 1.0 per nm² at 3.27 Å", "structure": {"cell_A": [[4.911, 6.925, 0.0], [-9.765, 6.925, 0.0], [0.0, 0.0, 60.48]], "symbols": "Te Cu Ga Te Te Cu Ga Te Te Cu Ga Te Te Cu Ga Te Te Cu Ga Te Te Cu Ga Te Te Cu Ga Te Te Cu Ga Te Te Cu Ga Te Te Cu Ga Te Te Cu Ga Te Te Cu Ga Te Te Cu Ga Te Te Cu Ga Te Te Cu Ga Te Te Cu Ga Te Te Cu Ga Te Te Cu Ga Te Te Cu Ga Te Te Cu Ga Te Te Cu Ga Te Te Cu Ga Te Ca O O Si O O Ca Ca O O Si O O Ca Ca O O Si O O Ca Ca O O Si O O Ca Ca O O Si O O Ca Ca O O Si O O Ca Ca O O Si O O Ca Ca O O Si O O Ca Ca O O Si O O Ca Ca O O Si O O Ca Ca O O Si O O Ca Ca O O Si O O Ca Ca O O Si O O Ca Ca O O Si O O Ca Ca O O Si O O Ca Ca O O Si O O Ca Ca O O Si O O Ca Ca O O Si O O Ca Ca O O Si O O Ca Ca O O Si O O Ca Ca O O Si O O Ca Ca O O Si O O Ca Ca O O Si O O Ca Ca O O Si O O Ca", "substrate_atoms": 88, "positions_from_the_learned_potential_A": [[-0.09, 2.7, 8.07], [2.1, 3.82, 8.76], [4.43, 7.13, 8.74], [2.34, 6.11, 7.79], [-6.1, 9.44, 10.24], [1.43, 6.84, 10.09], [-3.67, 10.45, 10.27], [-1.1, 6.15, 10.33], [2.49, 6.08, 12.32], [-0.0, 0.01, 12.38], [-7.31, 10.37, 12.38], [-0.03, 2.58, 12.43], [-1.23, 6.02, 14.46], [-1.21, 3.46, 14.51], [-6.1, 6.92, 14.51], [-6.06, 9.56, 14.56], [0.04, 2.64, 16.58], [2.46, 3.46, 16.63], [0.0, 0.0, 16.63], [2.43, 6.02, 16.68], [-6.12, 9.48, 18.7], [-6.1, 6.92, 18.75], [-1.21, 3.46, 18.75], [-1.18, 6.1, 18.8], [2.49, 6.1, 20.83], [0.0, 0.0, 20.87], [2.46, 3.46, 20.87], [-0.02, 2.56, 20.92], [-1.23, 6.02, 22.95], [-1.21, 3.46, 23.0], [-6.1, 6.92, 23.0], [-6.06, 9.56, 23.05], [0.04, 2.65, 25.1], [-7.26, 10.31, 25.23], [-9.74, 6.95, 25.13], [2.48, 5.96, 25.09], [-6.21, 9.51, 27.45], [1.12, 6.93, 27.0], [-1.07, 3.41, 27.38], [-1.23, 6.07, 27.26], [2.48, 6.21, 28.99], [-0.17, 0.39, 28.84], [2.37, 3.74, 29.71], [-0.09, 2.72, 29.73], [-2.51, 9.63, 8.07], [-5.24, 3.82, 8.76], [-2.91, 7.13, 8.74], [-5.0, 6.11, 7.79], [1.24, 9.44, 10.24], [-5.91, 6.84, 10.09], [-1.24, 3.53, 10.27], [-8.44, 6.15, 10.33], [-4.85, 6.08, 12.32], [-2.43, 6.94, 12.38], [0.03, 10.37, 12.38], [-2.46, 9.5, 12.43], [-3.66, 12.94, 14.46], [-3.64, 10.39, 14.51], [1.24, 6.92, 14.51], [-3.63, 2.64, 14.56], [-2.39, 9.56, 16.58], [0.03, 10.39, 16.63], [-2.43, 6.92, 16.63], [-4.9, 6.02, 16.68], [1.22, 9.48, 18.7], [1.24, 6.92, 18.75], [-3.64, 10.39, 18.75], [-8.52, 6.1, 18.8], [-4.85, 6.1, 20.83], [-2.43, 6.92, 20.87], [0.03, 10.39, 20.87], [-2.45, 9.48, 20.92], [-3.66, 12.94, 22.95], [-3.64, 10.39, 23.0], [1.24, 6.92, 23.0], [-3.63, 2.64, 23.05], [-2.42, 9.57, 25.07], [-4.91, 3.48, 25.11], [-2.44, 6.93, 25.1], [-4.9, 6.04, 25.17], [1.3, 9.46, 27.11], [-5.91, 6.97, 27.33], [-3.76, 10.4, 27.2], [-8.39, 6.12, 27.25], [-5.05, 5.98, 29.58], [-3.09, 7.15, 28.55], [-0.34, 10.48, 28.8], [-2.64, 9.5, 29.38], [-0.14, 9.74, 52.69], [-4.4, 7.67, 52.38], [-4.41, 4.88, 52.38], [-4.96, 6.28, 51.7], [-6.55, 6.28, 51.5], [-1.5, 9.74, 51.04], [-2.86, 4.62, 50.59], [-2.85, 7.94, 50.59], [-4.29, 6.28, 50.16], [0.8, 9.74, 49.66], [-0.81, 9.74, 49.51], [-1.42, 8.43, 48.77], [-1.42, 11.06, 48.76], [-5.43, 6.28, 48.2], [-3.0, 2.81, 47.5], [-3.9, 7.6, 46.87], [-3.91, 4.96, 46.87], [-3.28, 6.28, 46.13], [-6.56, 6.29, 46.08], [-1.93, 9.75, 45.48], [-5.37, 4.55, 45.04], [-5.36, 8.01, 45.04], [-3.91, 6.27, 44.6], [0.72, 9.74, 43.99], [-2.56, 9.74, 43.95], [-1.94, 8.42, 43.2], [-1.92, 11.07, 43.2], [-7.74, 6.29, 42.57], [-0.4, 9.75, 41.88], [-4.38, 7.6, 41.25], [-4.39, 4.96, 41.25], [-5.01, 6.28, 40.5], [-6.63, 6.27, 40.46], [-1.45, 9.74, 39.85], [-2.92, 4.55, 39.42], [-2.91, 8.01, 39.41], [-4.38, 6.29, 38.98], [0.79, 9.75, 38.37], [-0.82, 9.74, 38.32], [-1.46, 8.42, 37.58], [-1.44, 11.07, 37.58], [-5.44, 6.27, 36.95], [-3.02, 2.84, 36.26], [-3.91, 7.62, 35.66], [-3.9, 4.99, 35.69], [-3.27, 6.3, 34.94], [-6.55, 6.3, 34.84], [-1.86, 9.76, 34.33], [-5.34, 4.53, 33.82], [-5.34, 8.01, 33.76], [-3.9, 6.29, 33.41], [0.78, 9.75, 33.08], [-2.52, 9.73, 32.8], [-1.94, 8.34, 32.14], [-2.0, 11.13, 32.12], [-7.65, 6.18, 31.5], [-5.04, 9.74, 52.69], [0.47, 0.75, 52.38], [-4.39, 11.81, 52.38], [-4.94, 13.21, 51.7], [3.24, 6.28, 51.5], [-6.39, 9.74, 51.04], [-2.85, 11.54, 50.59], [-7.75, 7.94, 50.59], [-4.27, 13.21, 50.16], [-4.09, 9.74, 49.66], [-5.7, 9.74, 49.51], [-6.31, 8.43, 48.77], [-6.31, 11.06, 48.76], [4.36, 6.28, 48.2], [-2.98, 9.74, 47.5], [-8.79, 7.6, 46.87], [-3.89, 11.88, 46.87], [-8.17, 6.28, 46.13], [3.23, 6.29, 46.08], [-6.82, 9.75, 45.48], [-5.35, 11.47, 45.04], [-0.49, 1.09, 45.04], [-8.8, 6.27, 44.6], [-4.17, 9.74, 43.99], [-7.45, 9.74, 43.95], [-6.83, 8.42, 43.2], [-6.81, 11.07, 43.2], [2.04, 6.29, 42.57], [-5.29, 9.75, 41.88], [-9.27, 7.6, 41.25], [-4.37, 11.88, 41.25], [-4.99, 13.21, 40.5], [3.16, 6.27, 40.46], [-6.34, 9.74, 39.85], [-2.91, 11.47, 39.42], [-7.81, 8.01, 39.41], [-4.36, 13.21, 38.98], [-4.1, 9.75, 38.37], [-5.71, 9.74, 38.32], [-6.35, 8.42, 37.58], [-6.33, 11.07, 37.58], [4.35, 6.27, 36.95], [-2.97, 9.72, 36.26], [-8.78, 7.6, 35.65], [-3.88, 11.89, 35.66], [-8.16, 6.28, 34.9], [3.22, 6.22, 34.67], [-6.79, 9.81, 34.1], [-5.22, 11.37, 33.88], [-0.44, 1.15, 33.86], [-3.92, 13.19, 33.37], [-4.12, 9.7, 32.94], [-7.49, 9.61, 32.62], [-6.94, 8.2, 32.03], [-6.98, 10.86, 31.59], [2.36, 6.36, 31.9], [-0.16, 2.82, 52.69], [0.49, 7.67, 52.38], [0.49, 4.88, 52.38], [-0.06, 6.28, 51.7], [-1.66, 6.28, 51.5], [-1.52, 2.82, 51.04], [2.03, 4.62, 50.59], [2.04, 7.94, 50.59], [0.6, 6.28, 50.16], [0.78, 2.82, 49.66], [-0.83, 2.82, 49.51], [-1.44, 1.5, 48.77], [-1.44, 4.13, 48.76], [-0.53, 6.28, 48.2], [1.89, 2.81, 47.5], [1.0, 7.6, 46.87], [0.98, 4.96, 46.87], [1.61, 6.28, 46.13], [-1.66, 6.29, 46.08], [-1.95, 2.83, 45.48], [-0.48, 4.55, 45.04], [-0.47, 8.01, 45.04], [0.98, 6.27, 44.6], [0.7, 2.81, 43.99], [-2.58, 2.82, 43.95], [-1.96, 1.5, 43.2], [-1.94, 4.14, 43.2], [-2.85, 6.29, 42.57], [-0.42, 2.82, 41.88], [0.52, 7.6, 41.25], [0.5, 4.96, 41.25], [-0.12, 6.28, 40.5], [-1.73, 6.27, 40.46], [-1.47, 2.81, 39.85], [1.97, 4.55, 39.42], [1.98, 8.01, 39.41], [0.51, 6.29, 38.98], [0.77, 2.83, 38.37], [-0.84, 2.82, 38.32], [-1.48, 1.49, 37.58], [-1.46, 4.14, 37.58], [-0.55, 6.27, 36.95], [1.91, 2.81, 36.23], [1.07, 7.56, 35.71], [1.04, 4.93, 35.7], [1.62, 6.25, 34.94], [-1.65, 6.29, 34.88], [-1.83, 2.83, 34.36], [-0.46, 4.5, 33.86], [-0.43, 8.07, 33.9], [0.9, 6.25, 33.44], [0.7, 2.81, 32.84], [-2.55, 2.85, 32.85], [-2.0, 1.47, 32.17], [-2.01, 4.24, 32.16], [-2.62, 6.28, 31.64]], "relaxed_positions_A": [[-0.09, 2.7, 8.07], [2.1, 3.82, 8.76], [4.43, 7.13, 8.74], [2.34, 6.11, 7.79], [-6.1, 9.44, 10.24], [1.43, 6.84, 10.09], [-3.67, 10.45, 10.27], [-1.1, 6.15, 10.33], [2.49, 6.08, 12.32], [0.0, 0.01, 12.38], [-7.31, 10.37, 12.38], [-0.03, 2.58, 12.43], [-1.23, 6.02, 14.46], [-1.21, 3.46, 14.51], [-6.1, 6.92, 14.51], [-6.06, 9.56, 14.56], [0.04, 2.64, 16.58], [2.46, 3.46, 16.63], [0.0, 0.0, 16.63], [2.43, 6.02, 16.68], [-6.12, 9.48, 18.7], [-6.1, 6.92, 18.75], [-1.21, 3.46, 18.75], [-1.18, 6.1, 18.8], [2.49, 6.1, 20.83], [0.0, 0.0, 20.87], [2.46, 3.46, 20.87], [-0.02, 2.56, 20.92], [-1.23, 6.02, 22.95], [-1.21, 3.46, 23.0], [-6.1, 6.92, 23.0], [-6.06, 9.56, 23.05], [0.04, 2.65, 25.08], [-7.28, 10.31, 25.22], [-9.75, 6.95, 25.12], [2.47, 5.96, 25.1], [-6.2, 9.51, 27.45], [1.14, 6.96, 26.99], [-1.08, 3.41, 27.37], [-1.2, 6.07, 27.26], [2.44, 6.24, 29.04], [-0.2, 0.35, 28.8], [2.36, 3.74, 29.72], [-0.1, 2.69, 29.7], [-2.51, 9.63, 8.07], [-5.24, 3.82, 8.76], [-2.91, 7.13, 8.74], [-5.0, 6.11, 7.79], [1.24, 9.44, 10.24], [-5.91, 6.84, 10.09], [-1.24, 3.53, 10.27], [-8.44, 6.15, 10.33], [-4.85, 6.08, 12.32], [-2.43, 6.94, 12.38], [0.03, 10.37, 12.38], [-2.46, 9.5, 12.43], [-3.66, 12.94, 14.46], [-3.64, 10.39, 14.51], [1.24, 6.92, 14.51], [-3.63, 2.64, 14.56], [-2.39, 9.56, 16.58], [0.03, 10.39, 16.63], [-2.43, 6.92, 16.63], [-4.9, 6.02, 16.68], [1.22, 9.48, 18.7], [1.24, 6.92, 18.75], [-3.64, 10.39, 18.75], [-8.52, 6.1, 18.8], [-4.85, 6.1, 20.83], [-2.43, 6.92, 20.87], [0.03, 10.39, 20.87], [-2.45, 9.48, 20.92], [-3.66, 12.94, 22.95], [-3.64, 10.39, 23.0], [1.24, 6.92, 23.0], [-3.63, 2.64, 23.05], [-2.41, 9.57, 25.06], [-4.91, 3.49, 25.1], [-2.43, 6.94, 25.09], [-4.89, 6.04, 25.17], [1.28, 9.48, 27.12], [-5.91, 6.98, 27.32], [-3.75, 10.39, 27.19], [-8.38, 6.12, 27.25], [-5.04, 6.01, 29.56], [-3.06, 7.15, 28.55], [-0.31, 10.48, 28.88], [-2.65, 9.49, 29.38], [-0.14, 9.74, 52.71], [-4.4, 7.67, 52.4], [-4.4, 4.88, 52.39], [-4.95, 6.28, 51.72], [-6.54, 6.28, 51.51], [-1.49, 9.74, 51.06], [-2.86, 4.61, 50.61], [-2.85, 7.94, 50.61], [-4.29, 6.28, 50.18], [0.8, 9.74, 49.68], [-0.8, 9.74, 49.53], [-1.42, 8.43, 48.78], [-1.41, 11.05, 48.78], [-5.42, 6.28, 48.22], [-3.0, 2.81, 47.52], [-3.89, 7.6, 46.89], [-3.91, 4.96, 46.88], [-3.28, 6.28, 46.14], [-6.55, 6.29, 46.09], [-1.93, 9.75, 45.49], [-5.37, 4.55, 45.06], [-5.36, 8.01, 45.05], [-3.91, 6.27, 44.61], [0.72, 9.73, 44.01], [-2.55, 9.74, 43.96], [-1.94, 8.42, 43.22], [-1.92, 11.07, 43.22], [-7.74, 6.28, 42.59], [-0.39, 9.75, 41.89], [-4.37, 7.6, 41.27], [-4.39, 4.96, 41.27], [-5.01, 6.28, 40.52], [-6.62, 6.27, 40.48], [-1.45, 9.74, 39.87], [-2.92, 4.55, 39.43], [-2.91, 8.01, 39.43], [-4.38, 6.29, 38.99], [0.8, 9.75, 38.39], [-0.82, 9.74, 38.34], [-1.45, 8.42, 37.6], [-1.44, 11.06, 37.59], [-5.43, 6.27, 36.97], [-3.01, 2.84, 36.28], [-3.91, 7.62, 35.67], [-3.9, 4.99, 35.7], [-3.27, 6.3, 34.95], [-6.55, 6.29, 34.83], [-1.86, 9.76, 34.34], [-5.34, 4.53, 33.83], [-5.34, 8.01, 33.77], [-3.91, 6.29, 33.42], [0.77, 9.74, 33.08], [-2.52, 9.73, 32.81], [-1.94, 8.34, 32.15], [-2.0, 11.13, 32.13], [-7.65, 6.17, 31.52], [-5.03, 9.74, 52.71], [0.47, 0.75, 52.4], [-4.38, 11.81, 52.39], [-4.93, 13.2, 51.72], [3.24, 6.28, 51.51], [-6.39, 9.74, 51.06], [-2.84, 11.54, 50.61], [-7.74, 7.94, 50.61], [-4.27, 13.21, 50.18], [-4.09, 9.74, 49.68], [-5.7, 9.74, 49.53], [-6.31, 8.43, 48.78], [-6.31, 11.05, 48.78], [4.36, 6.28, 48.22], [-2.98, 9.74, 47.52], [-8.79, 7.6, 46.89], [-3.89, 11.88, 46.88], [-8.17, 6.28, 46.14], [3.23, 6.29, 46.09], [-6.82, 9.75, 45.49], [-5.35, 11.47, 45.06], [-0.49, 1.09, 45.05], [-8.8, 6.27, 44.61], [-4.17, 9.73, 44.01], [-7.45, 9.74, 43.96], [-6.83, 8.42, 43.22], [-6.81, 11.07, 43.22], [2.04, 6.28, 42.59], [-5.29, 9.75, 41.89], [-9.26, 7.6, 41.27], [-4.37, 11.88, 41.27], [-4.99, 13.21, 40.52], [3.16, 6.27, 40.48], [-6.34, 9.74, 39.87], [-2.9, 11.47, 39.43], [-7.8, 8.01, 39.43], [-4.36, 13.21, 38.99], [-4.1, 9.75, 38.39], [-5.71, 9.74, 38.34], [-6.35, 8.42, 37.6], [-6.33, 11.06, 37.59], [4.35, 6.27, 36.97], [-2.97, 9.72, 36.28], [-8.78, 7.6, 35.66], [-3.88, 11.89, 35.67], [-8.16, 6.28, 34.91], [3.22, 6.21, 34.65], [-6.78, 9.8, 34.11], [-5.22, 11.36, 33.9], [-0.44, 1.16, 33.88], [-3.94, 13.18, 33.38], [-4.12, 9.7, 32.95], [-7.49, 9.6, 32.63], [-6.95, 8.19, 32.04], [-6.97, 10.84, 31.59], [2.41, 6.33, 31.97], [-0.16, 2.82, 52.71], [0.49, 7.67, 52.4], [0.49, 4.88, 52.39], [-0.06, 6.28, 51.72], [-1.65, 6.28, 51.51], [-1.51, 2.82, 51.06], [2.03, 4.61, 50.61], [2.04, 7.94, 50.61], [0.61, 6.28, 50.18], [0.78, 2.82, 49.68], [-0.82, 2.82, 49.53], [-1.44, 1.5, 48.78], [-1.43, 4.13, 48.78], [-0.53, 6.28, 48.22], [1.89, 2.81, 47.52], [1.0, 7.6, 46.89], [0.98, 4.96, 46.88], [1.62, 6.28, 46.14], [-1.66, 6.29, 46.09], [-1.94, 2.82, 45.49], [-0.48, 4.55, 45.06], [-0.47, 8.01, 45.05], [0.99, 6.27, 44.61], [0.7, 2.81, 44.01], [-2.57, 2.82, 43.96], [-1.95, 1.49, 43.22], [-1.94, 4.14, 43.22], [-2.85, 6.28, 42.59], [-0.41, 2.82, 41.89], [0.52, 7.6, 41.27], [0.5, 4.96, 41.27], [-0.12, 6.28, 40.52], [-1.73, 6.27, 40.48], [-1.47, 2.81, 39.87], [1.97, 4.55, 39.43], [1.98, 8.01, 39.43], [0.51, 6.29, 38.99], [0.78, 2.83, 38.39], [-0.84, 2.82, 38.34], [-1.47, 1.49, 37.6], [-1.46, 4.14, 37.59], [-0.54, 6.27, 36.97], [1.92, 2.81, 36.25], [1.07, 7.56, 35.72], [1.03, 4.93, 35.7], [1.62, 6.24, 34.94], [-1.65, 6.29, 34.88], [-1.84, 2.83, 34.37], [-0.47, 4.5, 33.88], [-0.44, 8.07, 33.91], [0.88, 6.25, 33.44], [0.7, 2.81, 32.86], [-2.55, 2.85, 32.86], [-1.99, 1.47, 32.18], [-2.02, 4.24, 32.17], [-2.61, 6.28, 31.67]], "largest_force_eV_per_A": 0.074}, "run_times": ["structure search with the learned potential PET-MAD and D3 (256 atoms): 619 s on 16 vCPUs (AMD EPYC).", "r²SCAN+rVV10 potentials and edges of a bulk crystal in our DFT code, 2 runs (8 to 28 atoms): 8 to 15 s each on 16 vCPUs (AMD EPYC).", "HSE06 band edges of a bulk crystal in our DFT code (8 atoms): 24 s on 16 vCPUs (Intel Xeon).", "HSE06 band edges of a bulk crystal in our DFT code (28 atoms): 21 s on 60 vCPUs (AMD EPYC).", "r²SCAN+rVV10 relaxation of a slab in our DFT code, 3 runs (88 to 256 atoms): 124 to 822 s each on 16 vCPUs (AMD EPYC).", "r²SCAN+rVV10 single point of a slab in our DFT code (256 atoms): 402 s on 60 vCPUs (AMD EPYC).", "r²SCAN+rVV10 single point of a slab in our DFT code, 2 runs (88 to 168 atoms): 103 to 105 s each on 16 vCPUs (AMD EPYC)."]}